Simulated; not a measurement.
{"formula": "TaVAl", "space_group": "Amm2", "property": "magnetic ground state among collinear orders", "method": {"name": "r²SCAN", "program": "dft", "known_error": "On metals of V to Ni other than oxides and halides in our tests, it told rightly whether a magnet has a net moment or is an antiferromagnet in 82 of 96, made strong magnets' net moments 14% too large on average, and gave moments to 13 of 22 that have no magnetic order. Its competing phases and elements may have used any of our builds. Put on one zero, their energies agreed within 0.13 meV per atom in nine of ten, but about one magnetic run in fifty ended in another state."}, "notes": ["The moments are spins alone, and a site's is that within a sphere whose radius is about 0.4 of its atom's shortest bond.", "A label such as Ta1 counts that element's sites, in the structure's order.", "The values with spin–orbit coupling rest on a further run, with no atom moved and the spins started along c. All the others leave it out.", "Plain r²SCAN's moments in the antiferromagnetic metals that we tested were about right where the measured ones are large, but 1 to 2 μB too high where those are about 2 μB or less. Plain r²SCAN also gives moments, small or large, to many metals that have no magnetic order."], "caution": "Some of these results are doubtful; see the notes after them.", "structure": {"cell": {"a": 8.363, "b": 5.039, "c": 8.748}, "sites": [["Ta", "4c", 0.1875, 0, 0], ["Ta", "4c", 0.3096, 0, 0.332], ["V", "2a", 0, 0, 0.4942], ["V", "2b", 0.5, 0, 0.8378], ["V", "4d", 0, 0.2375, 0.2573], ["Al", "4c", 0.2461, 0, 0.6707], ["Al", "4e", 0.5, 0.2447, 0.0828]], "relaxed_in": "r²SCAN", "starting_structure": "a guess, made by putting other elements into another crystal's structure, and relaxing or resizing it with learned potentials"}, "values": {"magnetic_order": "antiferromagnetic", "kind_of_order_is_decided_in_this_method": true, "net_moment_μB_per_formula_unit": 0.0, "site_moments_μB": {"Ta1": [0.07, -0.07], "Ta2": [0.12, -0.12], "V2": [1.14, -1.14]}, "with_spin_orbit": {"sizes_of_spin_moments_μB": {"V": {"from": 0.0, "to": 1.11}}}, "without_it_on_the_same_k_points": {"sizes_of_spin_moments_μB": {"V": {"from": 0.0, "to": 1.14}}}, "list_of_orders": [{"order": "the ground state's order (spins opposed in 2/3 of the V2–V2 pairs at 5.04 Å and all at 8.35 Å)", "energy_meV_per_magnetic_atom": -14.8}, {"order": "spins opposed in 2/3 of the V2–V2 pairs at 5.04 Å and none at 8.35 Å (0.9 μB on V)", "energy_meV_per_magnetic_atom": -9.1}, {"order": "no moments", "energy_meV_per_magnetic_atom": 0}]}, "ground_state": {"method": "r²SCAN", "program": "dft", "energy_above_hull_meV_per_atom": 61}, "notes_on_the_results": {"notes": ["By their coarse meshes of k-points, the list's energies can be several meV off.", "Spins are opposed in 2/3 of the V2–V2 pairs at 5.04 Å. The spins form alternating (102) layers, 3.9 Å apart. Only some starts reach its moments, and DFT often gives such a metal moments that the real one lacks, so this one's may not be real.", "This is the lowest state found from nine collinear starts. The list's distances and energies, per magnetic atom, are from rougher runs with fewer k-points, on the structure relaxed from parallel spins. With the two compared states relaxed and with the full k-points, this state lies 22 meV per magnetic atom below the state without moments. The atoms that count as magnetic here are 1/4 of the V."]}}